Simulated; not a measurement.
{"formula": "Mn4Pt15Ga", "space_group": "P4/mmm", "property": "Bader charges", "method": {"name": "r²SCAN, with Bader's analysis of the density", "program": "our DFT code", "known_error": "In our tests on over 100 crystals, our DFT code's and VASP's mean charges of an element differed by 0.01 e in the median, and by about 0.3 e at most, in perchlorates, where our DFT code's match a calculation with all the electrons."}, "notes": ["A Bader charge is not an oxidation state: in a salt it's usually smaller, and in an alloy it also counts how the atoms share the space.", "Our own script averages the atoms' charges, and gives any maximum of the density on a bond between two like atoms of a non-metal or metalloid to those atoms.", "Electrons between the atoms, as in an electride, count as an atom's unless the density has a maximum there.", "The values leave out spin–orbit coupling.", "The remaining notes are on the crystal's structure and ground state.", "r²SCAN can give a metal moments that are too large, or that the real one lacks, and can choose the wrong order."], "structure": {"cell": {"a": 3.912, "c": 19.519}, "sites": [["Mn", "2g", 0, 0, 0.1998], ["Mn", "2g", 0, 0, 0.4], ["Pt", "1c", 0.5, 0.5, 0], ["Pt", "2e", 0, 0.5, 0.5], ["Pt", "2h", 0.5, 0.5, 0.1996], ["Pt", "2h", 0.5, 0.5, 0.4001], ["Pt", "4i", 0, 0.5, 0.0997], ["Pt", "4i", 0, 0.5, 0.2999], ["Ga", "1a", 0, 0, 0]], "relaxed_in": "r²SCAN", "starting_structure": "a guess, made by putting other elements into another crystal's structure, and relaxing or resizing it with learned potentials"}, "values": {"mean_charges_e": {"Mn": 1.13, "Pt": -0.37, "Ga": 1.0}, "mean_basin_volumes_Å3": {"Mn": 9.5, "Pt": 16.7, "Ga": 10.2}}, "ground_state": {"method": "r²SCAN", "program": "our DFT code", "energy_above_hull_meV_per_atom": 6, "magnetic_order": "ferromagnetic"}, "run_times": {"this_property": ["Our DFT code, r²SCAN single point with Bader charges (20 atoms, 784 k-points, spin-polarised): 84 s on 16 vCPUs (AMD EPYC)."]}}